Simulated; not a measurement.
{"series": "Ag at the Σ5 (001) twist boundary of fcc metals", "what_changes": "the host", "about": "These values are gathered from the members' own records, and the series may have further members that aren't given here. A pair of members is compared in the methods that have both. The methods disagree on it if two put it in opposite orders, each by more than any stated margin, and it's otherwise too close to tell if one is within that margin. Signs are counted likewise. A percentage is null where the mean size is within the margin. Agreement between methods doesn't show that they're right.", "quantities": [{"quantity": "segregation energy, in eV: the guest's lowest form at the boundary less its lowest in the bulk, so negative where it's bound", "methods_and_checks": ["r²SCAN relaxations, from a learned potential's search, with the other methods as single points on those structures, scaled to their own lattices. They're at 0 K, with one guest in a small periodic cell. In our tests on 14 cases in metals, twice the area moved the lowest segregation energy by 0.04 eV on average (6% of the mean size, and at most 0.20 eV), and the change in the work of separation by 0.05 eV on average (5% of the mean size, and at most 0.39 eV). Harder searches on other potentials found a form over 0.05 eV lower, in the bulk or at the boundary, in none of 40 random cases, and on the faces in 1 of 40. This sort missed its lab check, of segregation energies in metals. Differences between guests' enthalpies in one metal were off by 0.43 eV, or 139% of their measured size. The median of three of our higher-energy boundaries stood for a polycrystal. Ours is the lowest site's energy at 0 K, while a measurement is made hot, and averages over many sites."], "members": [{"member": "Cu", "r²SCAN": -0.52, "PBEsol": -0.51, "RPBE": -0.44}, {"member": "Rh", "r²SCAN": -0.71, "PBEsol": -0.69, "RPBE": -0.67}, {"member": "Ir", "r²SCAN": -0.88, "PBEsol": -0.85, "RPBE": -0.85}], "agreement": {"margin": 0.05, "all methods": {"on_each_member's_sign": {"agree": 3, "disagree": 0}, "on_each_pair's_order": {"agree": 3, "disagree": 0}}, "PBEsol against r²SCAN": {"on_each_member's_sign": {"agree": 3, "disagree": 0}, "on_each_pair's_order": {"agree": 3, "disagree": 0}, "mean_difference": 0.02, "mean_absolute_difference_as_percent_of_the_mean_size": 2.8, "mean_absolute_difference_in_changes_between_members_as_percent_of_their_mean_size": 5.6}, "RPBE against r²SCAN": {"on_each_member's_sign": {"agree": 3, "disagree": 0}, "on_each_pair's_order": {"agree": 3, "disagree": 0}, "mean_difference": 0.05, "mean_absolute_difference_as_percent_of_the_mean_size": 7.1, "mean_absolute_difference_in_changes_between_members_as_percent_of_their_mean_size": 13.9}}}, {"quantity": "change in the ideal work of separation, in eV for each guest, when the boundary is parted into two free faces, with the guest in its lowest form on or just under either face", "methods_and_checks": ["r²SCAN relaxations, from a learned potential's search, with the other methods as single points on those structures, scaled to their own lattices. They're at 0 K, with one guest in a small periodic cell. In our tests on 14 cases in metals, twice the area moved the lowest segregation energy by 0.04 eV on average (6% of the mean size, and at most 0.20 eV), and the change in the work of separation by 0.05 eV on average (5% of the mean size, and at most 0.39 eV). Harder searches on other potentials found a form over 0.05 eV lower, in the bulk or at the boundary, in none of 40 random cases, and on the faces in 1 of 40. This sort passed its lab check, of the sign of a guest's effect on cohesion in metals. Most of those measurements are loose, and the size of the change is unchecked."], "members": [{"member": "Cu", "r²SCAN": -0.22, "PBEsol": -0.17, "RPBE": -0.21}, {"member": "Rh", "r²SCAN": -0.65, "PBEsol": -0.64, "RPBE": -0.64}, {"member": "Ir", "r²SCAN": -1.08, "PBEsol": -1.01, "RPBE": -1.2}], "agreement": {"margin": 0.05, "all methods": {"on_each_member's_sign": {"agree": 3, "disagree": 0}, "on_each_pair's_order": {"agree": 3, "disagree": 0}}, "PBEsol against r²SCAN": {"on_each_member's_sign": {"agree": 3, "disagree": 0}, "on_each_pair's_order": {"agree": 3, "disagree": 0}, "mean_difference": 0.0433, "mean_absolute_difference_as_percent_of_the_mean_size": 6.7, "mean_absolute_difference_in_changes_between_members_as_percent_of_their_mean_size": 7.0}, "RPBE against r²SCAN": {"on_each_member's_sign": {"agree": 3, "disagree": 0}, "on_each_pair's_order": {"agree": 3, "disagree": 0}, "mean_difference": -0.0333, "mean_absolute_difference_as_percent_of_the_mean_size": 7.2, "mean_absolute_difference_in_changes_between_members_as_percent_of_their_mean_size": 15.1}}}]}